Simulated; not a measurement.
{"property": "how strain changes a point defect's energies", "host": "In0.5Ga0.5As ordered in (001) planes", "formula": "InGaAs2", "defect": "Au on a site of Ga", "symbol": "Au_Ga", "method": "Plane-wave PAW DFT, in a supercell of 256 sites with one k-point away from Γ, Gaussian smearing of 0.01 eV and no symmetry, at 0 K and without vibrations, dispersion or spin–orbit coupling. Each charge starts from its own lowest site, structure and spin, which a search of many sites, rebonded shapes and random moves had found in r²SCAN and HSE06, without strain. Other low shapes or spins were tried again here, and any that came lower was taken. HSE06 relaxed the atoms to 0.005 eV/Å without strain, and to 0.01 at each strain of the series. DD-r²SCAN and r²SCAN each moved the atoms again, without strain. Each method has its own lattice and elastic constants, and its cutoff's middle is 390 eV in HSE06, 450 eV in DD-r²SCAN and 450 eV in r²SCAN. DD-r²SCAN is a dielectric-dependent global hybrid on r²SCAN, whose 8.0% of exact exchange is the inverse of r²SCAN's optical permittivity. Each relaxed cell was searched for lower electronic states, with an open shell's net spin held. A strained one starts from the unstrained structure and magnetic order, so another form may come lower under strain. Dipoles come from the stress less the perfect supercell's, averaged over the defect's own symmetry. Charged formation energies have Kumagai and Oba's correction, with r²SCAN's static permittivity and its slope in the strain. Their dipoles take the band edge's own slope, in place of the program's estimated offset.", "known_error": "Against measurements, and as a share of their mean size, HSE06 missed the volumes of 12 dopants in Si, Ge, GaAs and diamond by 20% on average, the pressure shifts of 16 levels in Si, Ge, GaAs and InP by 19%, and the traceless dipoles of 6 defects in Si and diamond by 26%, with every clear sign right. Most of those levels' shifts are largely the band's own. No other host was checked, and so no oxide or nitride.", "definitions": "Strain and stress are positive in tension. The conventional cell's a lies along x and its b in the plane of x and y, and tensors are listed as xx, yy, zz, yz, xz and xy. The elastic dipole is minus the formation energy's slope in the strain, with the atoms' chemical potentials fixed. The relaxation volume is that energy's slope in the pressure, where 1 Å³ is 6.24 meV/GPa. It's the crystal's change of volume at a fixed number of sites. An atom's listed neighbours are only its nearest, and may leave out bonds that are over about a tenth longer. This ordered cell's [1 0 0] is zinc blende's [1 1 0]. A charged defect's values depend on where its electrons go, and have the Fermi level tied to the valence band's top unless they name the conduction band. Where a strain splits either edge, dipoles and slopes take its mean, while the series takes the highest valence state and the lowest conduction one. Under biaxial strain the crystal is a film on the named plane with a free face, and under uniaxial stress a bar along the named direction with free sides, both by linear elasticity. The values hold only for the printed form and its copies under the host's symmetry. Any form on an unlike site or along an unlike bond wasn't strained, though it can lie close in energy and have slopes of the other sign.", "notes": ["At the charge 0: Another spin lay close in the search, so the spin is uncertain."], "host_crystal": {"space_group": "P-4m2", "a_b_c_Å": {"HSE06": [4.16, 4.16, 5.926], "DD-r²SCAN": [4.144, 4.144, 5.91], "r²SCAN": [4.153, 4.153, 5.922]}, "volume_per_atom_Å3": {"HSE06": 25.64, "DD-r²SCAN": 25.38, "r²SCAN": 25.54}, "bulk_modulus_GPa": {"HSE06": 64, "DD-r²SCAN": 66, "r²SCAN": 64}, "elastic_constants_in_HSE06_GPa": {"C11": 119, "C12": 24, "C13": 47, "C33": 100, "C44": 47, "C66": 25}, "band_gap_eV": {"HSE06": 0.61, "DD-r²SCAN": 0.67, "r²SCAN": 0.3}, "gap_under_pressure_meV_per_GPa": {"HSE06": 103.9, "DD-r²SCAN": 99.5, "r²SCAN": 96.0}, "dipole_to_add_per_unit_charge_for_the_conduction_band_in_HSE06_eV": [5.9, 5.9, 8.3, 0.0, 0.0, 0.0]}, "states": [{"charge": 0, "net_spin_μB": 0, "structure_in_HSE06": {"point_group_within_0.04_Å": "-42m", "in_words": "One Au has 4 As at 2.53 Å, and lies on a site of Ga, which in the perfect crystal has 4 neighbours at a mean 2.49 Å.", "nearest_atoms_Å": ["Au 0.00 0.00 0.00", "As 2.20 0.00 -1.25", "As 0.00 -2.20 1.25", "As -2.20 0.00 -1.25", "As 0.00 2.20 1.25"]}, "Bader_charges_and_volumes_in_HSE06": "Au -0.23 e and 27.2 Å³; the perfect host's As -0.83 e and 31.3 Å³; the perfect host's Ga +0.83 e and 17.1 Å³; the perfect host's In +0.84 e and 22.9 Å³", "elastic_dipole_eV": {"HSE06": [3.9, 3.9, -5.4, 0.0, 0.0, 0.0], "DD-r²SCAN": [4.0, 4.0, -5.2, 0.0, 0.0, 0.0], "r²SCAN": [3.9, 3.9, -4.9, 0.0, 0.0, 0.0]}, "relaxation_volume_Å3": {"HSE06": 2.3, "DD-r²SCAN": 2.7, "r²SCAN": 2.9}, "slopes_of_the_formation_energy": {"meV_per_%_of_biaxial_strain": {"(0 0 1)": {"HSE06": -129, "DD-r²SCAN": -131, "r²SCAN": -126}}, "meV_per_%_of_strain_under_uniaxial_stress": {"[1 0 0]": {"HSE06": -63, "DD-r²SCAN": -65, "r²SCAN": -62}}}}, {"charge": -1, "net_spin_μB": 1, "structure_in_HSE06": {"point_group_within_0.04_Å": "-42m", "in_words": "One Au has 4 As at 2.54 Å, and lies on a site of Ga, which in the perfect crystal has 4 neighbours at a mean 2.49 Å. The largest moments, in μB, are 0.21 on Au, 0.10 on As, 0.10 on As and 0.10 on As.", "nearest_atoms_Å": ["Au 0.00 0.00 0.00", "As 2.18 0.00 -1.31", "As 0.00 -2.18 1.30", "As -2.18 0.00 -1.31", "As 0.00 2.18 1.30"]}, "Bader_charges_and_volumes_in_HSE06": "Au -0.23 e and 27.4 Å³", "elastic_dipole_eV": {"HSE06": [2.4, 2.4, -0.5, 0.0, 0.0, 0.0], "DD-r²SCAN": [2.5, 2.5, -0.4, 0.0, 0.0, 0.0], "r²SCAN": [2.4, 2.4, -0.3, 0.0, 0.0, 0.0]}, "relaxation_volume_Å3": {"HSE06": 3.7, "DD-r²SCAN": 3.8, "r²SCAN": 3.8}, "relaxation_volume_with_the_Fermi_level_at_the_conduction_band_Å3": {"HSE06": -12.9, "DD-r²SCAN": -12.1, "r²SCAN": -11.6}, "slopes_of_the_formation_energy": {"meV_per_%_of_biaxial_strain": {"(0 0 1)": {"HSE06": -52, "DD-r²SCAN": -54, "r²SCAN": -51}}, "meV_per_%_of_strain_under_uniaxial_stress": {"[1 0 0]": {"HSE06": -25, "DD-r²SCAN": -26, "r²SCAN": -25}}}}], "levels": [{"transition": "(0/-1)", "above_the_valence_band_eV": {"HSE06": 0.32, "DD-r²SCAN": 0.34, "r²SCAN": 0.23}, "growth_of_its_distance_from_the_valence_band_meV_per_GPa": {"HSE06": 9, "DD-r²SCAN": 7, "r²SCAN": 6}, "growth_of_its_distance_from_the_conduction_band_meV_per_GPa": {"HSE06": 95, "DD-r²SCAN": 92, "r²SCAN": 90}}], "agreement_of_the_methods": "Each of the defect's volumes and slopes has 3 methods. Of the 9 that aren't close to zero, they agree on every sign, and their range is a median 5% of the largest size. They agree on the order of the charges' volumes.", "series_in_HSE06": {"hydrostatic_pressure": {"volume_change_%": [-1.5, 0.0, 1.5], "pressure_GPa": [1.0, 0.0, -0.92], "band_gap_eV": [0.708, 0.608, 0.509], "charge_0": {"change_in_formation_energy_meV": [14, 0, -14], "mean_distance_from_Au_to_its_4_nearest_As_Å": [2.522, 2.533, 2.544]}, "charge_-1": {"change_in_formation_energy_meV": [22, 0, -22], "mean_distance_from_Au_to_its_4_nearest_As_Å": [2.527, 2.538, 2.55]}, "(0/-1)_above_the_valence_band_eV": [0.333, 0.324, 0.316]}, "biaxial_strain_on_(0 0 1)": {"strain_%": [-2.0, -1.0, 0.0, 1.0, 2.0], "stress_GPa": [-2.12, -1.02, 0.0, 0.96, 1.85], "volume_change_per_unit_strain": 1.05, "band_gap_eV": [0.675, 0.645, 0.608, 0.566, 0.484], "rise_of_the_valence_top_beyond_its_mean_slope_meV": [7, 2, 0, 1, 41], "what_spin–orbit_coupling_would_add_to_that_rise_meV": [1, 0, 0, 0, -10], "charge_0": {"change_in_formation_energy_meV": [271, 132, 0, -125, -243], "mean_distance_from_Au_to_its_4_nearest_As_Å": [2.517, 2.525, 2.533, 2.541, 2.55]}, "charge_-1": {"change_in_formation_energy_meV": [102, 52, 0, -52, -140], "mean_distance_from_Au_to_its_4_nearest_As_Å": [2.521, 2.529, 2.538, 2.548, 2.557]}, "(0/-1)_above_the_valence_band_eV": [0.155, 0.244, 0.324, 0.397, 0.428]}, "uniaxial_stress_along_[1 0 0]": {"strain_%": [-1.0, 0.0, 1.0], "stress_GPa": [-0.99, 0.0, 0.95], "volume_change_per_unit_strain": 0.52, "band_gap_eV": [0.587, 0.608, 0.552], "rise_of_the_valence_top_beyond_its_mean_slope_meV": [39, 0, 36], "what_spin–orbit_coupling_would_add_to_that_rise_meV": [-29, 0, -25], "charge_0": {"change_in_formation_energy_meV": [64, 0, -61], "mean_distance_from_Au_to_its_4_nearest_As_Å": [2.529, 2.533, 2.537]}, "charge_-1": {"change_in_formation_energy_meV": [-13, 0, -61], "mean_distance_from_Au_to_its_4_nearest_As_Å": [2.534, 2.538, 2.543]}, "(0/-1)_above_the_valence_band_eV": [0.246, 0.324, 0.325]}}, "run_times": ["r²SCAN relaxation and search for lower states of the perfect supercell, in the DFT code (256 atoms): 312 s on 32 vCPUs (AMD EPYC).", "r²SCAN relaxation, in the DFT code (256 atoms): 371 s on 16 vCPUs (Intel Xeon 6975P-C).", "r²SCAN relaxation, in the DFT code (256 atoms): 546 s on 32 vCPUs (Intel Xeon 6975P-C).", "HSE06 relaxation and search for lower states of the perfect supercell, in the DFT code (256 atoms): 104 s on one H200.", "HSE06 relaxation, in the DFT code, 2 runs (256 atoms): 26 to 56 s each on one H100.", "HSE06 relaxation and search for lower states, in the DFT code, 2 runs (256 atoms): 119 to 137 s each on one H100.", "HSE06 relaxations and searches for lower states under strain of the perfect supercell, in the DFT code, 3 runs (256 atoms): 194 to 353 s each on one H200.", "HSE06 relaxations and searches for lower states under strain, in the DFT code, 2 runs (256 atoms): 844 to 1,300 s each on one H100.", "DD-r²SCAN relaxation and search for lower states of the perfect supercell, in the DFT code (256 atoms): 133 s on one H200.", "DD-r²SCAN relaxation and search for lower states, in the DFT code, 2 runs (256 atoms): 155 to 181 s each on one H100.", "r²SCAN relaxation and search for lower states, in the DFT code, 2 runs (256 atoms): 930 to 1,110 s each on 32 vCPUs (AMD EPYC 9755, Intel Xeon 6975P-C)."]}